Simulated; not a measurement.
{"series": "Local modes of C_O–Si_Hf in polar orthorhombic HfO₂, by charge", "what_changes": "the charge", "about": "These values are gathered from the members' own records, and the series may have further members that aren't given here. A pair of members is compared in the methods that have both. The methods disagree on it if two put it in opposite orders, each by more than any stated margin, and it's otherwise too close to tell if one is within that margin. Signs are counted likewise. A percentage is null where the mean size is within the margin. Agreement between methods doesn't show that they're right.", "quantities": [{"quantity": "the harmonic wavenumber of the highest local vibrational mode of the defect's light atoms and their neighbours, in cm⁻¹", "methods_and_checks": ["Plane-wave PAW DFT in VASP, by finite displacements, in cells of 64 to 224 sites. Each method relaxes the defect itself, on one fixed lattice. A mode counts as local only outside the host's phonon bands, so a defect with none may still vibrate faster than one whose mode lies in a gap between them. Another method's value is for the mode that is highest in r²SCAN, though it may not be that method's own highest. It's r²SCAN's value times their ratio, which may be from a smaller cell or fewer k-points. A small v is a vacancy. For modes of heavier atoms, r²SCAN passed a check against 45 measured lines in semiconductors, with none in an oxide. It found no mode for one. Its harmonic values of the rest were 2.0% off on average and 9% at worst, and its changes between defects in one host were 8% off, with the right sign in 269 of the 270 that were over 3%. HSE06 was about 2% off, and PBEsol and RPBE 3 to 4% too low."], "members": [{"member": "-2", "note": "In r²SCAN it lies 9% above the host's phonon bands. The light atom with the largest share is C (76%), which is nearest to Si at 1.85 Å and Hf at 2.20 Å.", "r²SCAN": 854.0, "HSE06": 858.0, "PBEsol": 834.0, "RPBE": 861.0}, {"member": "+1", "note": "In r²SCAN it lies 25% above the host's phonon bands. The light atom with the largest share is C (64%), which is nearest to O at 1.44 Å and Si at 1.85 Å.", "r²SCAN": 983.0, "HSE06": 1024.0, "PBEsol": 993.0, "RPBE": 982.0}, {"member": "+2", "note": "In r²SCAN it lies 21% above the host's phonon bands. The light atom with the largest share is C (60%), which is nearest to O at 1.46 Å and O at 1.56 Å. Its form may be metastable in r²SCAN.", "r²SCAN": 953.0, "HSE06": 979.0, "PBEsol": 935.0, "RPBE": 936.0}, {"member": "+4", "note": "In r²SCAN it lies 83% above the host's phonon bands. The light atom with the largest share is C (65%), which is nearest to O at 1.28 Å and O at 1.28 Å.", "r²SCAN": 1438.0, "HSE06": 1498.0, "PBEsol": 1425.0, "RPBE": 1413.0}], "agreement": {"margin": 10.0, "all methods": {"on_each_member's_sign": {"agree": 4, "disagree": 0}, "on_each_pair's_order": {"agree": 6, "disagree": 0}}, "HSE06 against r²SCAN": {"on_each_member's_sign": {"agree": 4, "disagree": 0}, "on_each_pair's_order": {"agree": 6, "disagree": 0}, "mean_difference": 32.8, "mean_absolute_difference_as_percent_of_the_mean_size": 3.1, "mean_absolute_difference_in_changes_between_members_as_percent_of_their_mean_size": 10.3}, "PBEsol against r²SCAN": {"on_each_member's_sign": {"agree": 4, "disagree": 0}, "on_each_pair's_order": {"agree": 6, "disagree": 0}, "mean_difference": -10.2, "mean_absolute_difference_as_percent_of_the_mean_size": 1.4, "mean_absolute_difference_in_changes_between_members_as_percent_of_their_mean_size": 5.3}, "RPBE against r²SCAN": {"on_each_member's_sign": {"agree": 4, "disagree": 0}, "on_each_pair's_order": {"agree": 6, "disagree": 0}, "mean_difference": -9.0, "mean_absolute_difference_as_percent_of_the_mean_size": 1.2, "mean_absolute_difference_in_changes_between_members_as_percent_of_their_mean_size": 6.3}}}]}